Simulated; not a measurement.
{"reaction": "Co(CH2CHCH2)(CO)2 + H2 → CoH2(CH2CHCH2)(CO)2", "what": "Oxidative addition in the gas: the metal inserts into the H–H bond of H2.", "abbreviations": {"CH2CHCH2": "allyl"}, "about": "One reaction of two uncharged molecules in the gas. The first is a precursor for atomic layer or chemical vapour deposition, a fragment of one or the product of its earlier exchanges, and the other a co-reactant, etchant, by-product or radical that it may meet. Such reactions run where doses overlap, and are only analogues of those on a surface. The reaction was listed by rule, so the same pair may react faster in another way, and its molecules may never have been made. Each is taken as a monomer, though some, such as BH3 and many of Al's, dimerise. Formulas show which atoms are joined, and no multiple bonds.", "method": {"program": "PySCF 2.15.1, in Gaussian basis sets with density fitting. Elements beyond Kr have scalar-relativistic core potentials, and lighter ones no relativity.", "search": "The learned potential OrbMol-v2 searched each molecule's shapes, conformers and spins. It sought the path from random guesses with the bonds half made, and by drawing the free molecules together, and followed each saddle down on both sides. Isomers of one complex are taken to interconvert freely.", "structures": "The lowest few forms of each molecule and the lowest path's saddles were relaxed in ωB97X-D3(BJ), in def2-TZVP with def2-SVP on C and H. So were that path's intermediates, and the reactants' complex and the deepest one where the potential binds them by over 34 kJ/mol, in one whole spin. That functional also gave the harmonic vibrations (by finite differences), the dipoles, the Mayer bond orders and the Hirshfeld charges, whose free atoms are spherical, spin-restricted Hartree–Fock ones.", "energies": "Single points on those structures in def2-TZVPD, with no counterpoise correction. ωB97M-V is the main method, and each molecule has the spin that is lowest in it. Open shells are unrestricted, and so is a singlet saddle, pair's complex or molecule with a partly filled d shell, where ωB97X-D3(BJ) finds that lower. Those states were tested for stability only in that functional, from which the others start. The d⁰ molecules of Cr, Ru and Os were tested too, unless a doubt says otherwise, but are taken as open shells only where all four functionals prefer that by 8 kJ/mol or more, since exact exchange favours it. Other singlet molecules are restricted and untested. r²SCAN has no exact exchange, and usually puts barriers too low. Spin–orbit coupling is left out, but for the levels of free O, OH and halogen atoms, which are from separate first-order PBE0 runs in our DFT code.", "CCSD(T)": "On restricted Hartree–Fock orbitals with a frozen core, in def2-TZVPP, plus MP2's change on going to def2-QZVPP. It isn't extrapolated to a complete basis. Transition metals' outer s and p shells, and the d shells of Ga to Br and In to I, are correlated in these valence bases with no counterpoise correction, which overbinds their saddles and complexes (by up to 26 kJ/mol, or 39%, in a few tests in MP2).", "thermal_terms": "Ideal gases at 1 bar, of rigid rotors with unscaled harmonic vibrations, each in one conformer. The entropy of modes under about 100 cm⁻¹ is damped by Grimme's formula. All the methods share these terms.", "rates": "Transition-state theory from the free reactants over each saddle, with Eckart's tunnelling. That is in series with their meeting, as hard spheres 5 Å across, and with the products' parting, by detailed balance with such a meeting (or for a single product, with its falling apart at kT/h). They're forward rates, in the limit of high pressure, with any complex in a steady state. An error of 10 kJ/mol changes one eightfold at 300 °C. The shared entropies' error can be tenfold too, and isn't in the spread."}, "known_errors": ["Against measurements on small molecules, ωB97M-V missed three of our five marks. Its reaction enthalpies are off by 7 kJ/mol on average (8%) in 27 cases with no transition metal, which passed, and by 20 (24%) in 14 with one, which missed. Its 16 rates of abstraction are off threefold on average, which passed. Its 12 other rates are off twentyfold, and their changes between like cases by 106%, which missed. The worst are its only two of transition metals: Ti(NMe2)4 with NH3 is ten million times too slow, for no known reason, and Fe(CO)4 with H2, which changes spin, 20,000 times too fast. Its 20 activation energies are off by 7 kJ/mol (42%), which missed. In that order CCSD(T), which lacks that Ti case, is off by 6%, 16%, elevenfold, eightfold and 21%. Four more cases have no calculated rate. Nearly all the rates are of silanes and germanes, and none is of Mo, W, Ru, Rh or Ir, nor of an exchange between centres, a silylation, an addition to an oxo or a transfer of O.", "In 47 random cases with a rate, most of them small, a separate search from other random starts gave one over ten times higher in 1 (2%), by 300,000 times, and over ten times lower in 2.", "DFT refines only the potential's lowest saddle for a stage, unless that fails. "], "molecules": {"Co(CH2CHCH2)(CO)2": {"spin": "singlet", "charges_e": ["Co -0.01"], "dipole_D": 2.02, "symmetry_number": 1}, "H2": {"spin": "singlet", "reacting_bonds": ["H–H 0.76 Å, order 1.00"], "dipole_D": 0.0, "symmetry_number": 2}, "CoH2(CH2CHCH2)(CO)2": {"spin": "singlet", "reacting_bonds": ["Co–H 1.46 Å, order 0.71", "Co–H 1.46 Å, order 0.73"], "charges_e": ["Co -0.02"], "dipole_D": 1.82, "symmetry_number": 1}}, "the_parted_bond_in_the_product": "H–H 1.69 Å, order 0.11", "reaction_enthalpy_at_298_K_kJ_mol": {"ωB97M-V": 24.1, "PW6B95-D3(BJ)": 43.6, "PBE0-D3(BJ)": 29.9, "r²SCAN-D4": 14.7, "CCSD(T)": 15.6, "range": "28.9 kJ/mol, 113% of their mean size", "signs": "agree"}, "of_which_zero_point_kJ_mol": 17.6, "reaction_entropy_at_298_K_J_mol_K": -118.6, "ωB97M-V_reaction_free_energy_at_1_bar_kJ_mol": {"100 °C": 68.5, "200 °C": 80.6, "300 °C": 92.9, "400 °C": 105.2}, "paths": [{"whole_spin": "singlet", "tries": 160, "path": "The lowest found. A lower one may exist.", "stages": [{"saddle_between": "the reactants' complex and an intermediate with both the old and the new bonds, by descents on the potential, whose saddle is like this one", "imaginary_mode_cm-1": "203i", "enthalpy_over_the_free_reactants_at_298_K_kJ_mol": {"ωB97M-V": 2.2, "PW6B95-D3(BJ)": 3.5, "PBE0-D3(BJ)": 0.5, "r²SCAN-D4": -2.5, "CCSD(T)": 0.3, "range": "6.0 kJ/mol, of values near zero", "signs": "differ"}, "of_which_zero_point_kJ_mol": 4.5, "entropy_at_298_K_J_mol_K": -84.5, "parting": ["H–H 0.77 Å, order 0.93"], "forming": ["Co–H 2.20 Å, order 0.06", "Co–H 2.59 Å, order 0.05"], "charge_on_the_first_reactants_atoms_e": -0.04, "structure_Å": "Co 0.00 0.00 0.00; C -1.09 -0.64 -1.60; H -0.75 0.07 -2.36; H -1.13 -1.69 -1.92; C -1.93 -0.20 -0.56; H -2.50 -0.93 0.02; C -1.73 1.09 -0.02; H -2.26 1.39 0.89; H -1.44 1.91 -0.69; C 1.17 -1.30 -0.17; O 1.89 -2.19 -0.27; C 0.49 0.64 1.57; O 0.76 1.04 2.60; H 1.43 1.29 -1.05; H 1.10 1.86 -1.44"}, {"imaginary_mode_cm-1": "377i", "enthalpy_over_the_free_reactants_at_298_K_kJ_mol": {"ωB97M-V": 22.8, "PW6B95-D3(BJ)": 42.2, "PBE0-D3(BJ)": 27.7, "r²SCAN-D4": 11.2, "CCSD(T)": 11.6, "range": "31.0 kJ/mol, 134% of their mean size", "signs": "agree"}, "of_which_zero_point_kJ_mol": 14.3, "entropy_at_298_K_J_mol_K": -122.9, "parting": ["H–H 1.44 Å, order 0.21"], "forming": ["Co–H 1.46 Å, order 0.66", "Co–H 1.46 Å, order 0.68"], "charge_on_the_first_reactants_atoms_e": 0.05, "structure_Å": "Co 0.00 0.00 0.00; C -1.66 -1.00 0.88; H -2.63 -1.03 0.38; H -1.64 -0.60 1.89; C -0.65 -1.88 0.45; H -0.84 -2.50 -0.43; C 0.68 -1.71 0.91; H 0.87 -1.45 1.95; H 1.47 -2.30 0.44; C -0.93 1.49 -0.25; O -1.52 2.45 -0.34; C 0.42 -0.42 -1.72; O 0.79 -0.62 -2.78; H 1.31 0.63 0.16; H 0.38 0.64 1.26"}], "lowest_complexes_found": [{"what": "an intermediate with both the old and the new bonds", "enthalpy_over_the_free_reactants_at_298_K_kJ_mol": {"ωB97M-V": -1.6, "PW6B95-D3(BJ)": 12.8, "PBE0-D3(BJ)": 0.3, "r²SCAN-D4": -11.6, "range": "24.4 kJ/mol, of values near zero", "signs": "differ"}, "entropy_at_298_K_J_mol_K": -117.4, "parting": ["H–H 0.87 Å, order 0.62"], "forming": ["Co–H 1.61 Å, order 0.34", "Co–H 1.61 Å, order 0.33"], "charge_on_the_first_reactants_atoms_e": -0.05}]}], "rates": {"°C": [100, 200, 300, 400], "log10_rate_constant_cm3_per_molecule_and_s": {"ωB97M-V": [-16.3, -15.4, -14.8, -14.4], "PW6B95-D3(BJ)": [-19.0, -17.6, -16.6, -15.9], "PBE0-D3(BJ)": [-17.0, -16.0, -15.3, -14.8], "r²SCAN-D4": [-14.8, -14.3, -13.9, -13.6], "CCSD(T)": [-14.9, -14.3, -13.9, -13.6], "range": [4.2, 3.3, 2.7, 2.3]}, "ωB97M-V_log10_chance_per_collision": [-7.5, -6.7, -6.1, -5.7], "ωB97M-V_limited_at_300_°C_by": "a saddle", "ωB97M-V_tunnelling_factor_at_the_highest_saddle": [1.0, 1.0, 1.0, 1.0]}, "doubts": ["A single product has to lose its energy in collisions, so at a reactor's low pressure the rate can be far lower, or the product may fall apart in another way.", "Some of these results are doubtful; see the notes after them."], "notes_on_the_results": {"doubts": ["CCSD(T) is unsure for Co(CH2CHCH2)(CO)2, whose T1 diagnostic is 0.052.", "CCSD(T) is unsure for CoH2(CH2CHCH2)(CO)2, whose T1 diagnostic is 0.052.", "In ωB97X-D3(BJ) CoH2(CH2CHCH2)(CO)2 has a singlet form at least 34 kJ/mol lower, in which a new H–H bond has formed, so it may not last.", "CCSD(T) is unsure for the singlet saddle, whose T1 diagnostic is 0.053."]}, "run_times": ["search over shapes, conformers and spins, with the learned potential OrbMol-v2, 3 runs (2 to 15 atoms): 12 to 116 s each on 4 vCPUs (AMD EPYC, Intel Xeon).", "ωB97X-D3(BJ) relaxations and vibrations, and single points in four functionals, in PySCF, 2 runs (13 to 15 atoms): 1,079 to 1,177 s each on 8 vCPUs (AMD EPYC).", "ωB97X-D3(BJ) relaxations and vibrations, and single points in four functionals, in PySCF (2 atoms): 8 s on 4 vCPUs (AMD EPYC).", "search for a reaction's path, with the learned potential OrbMol-v2, 2 runs (15 atoms): 647 to 668 s each on 16 vCPUs (AMD EPYC).", "ωB97X-D3(BJ) saddle search and vibrations, and single points in four functionals, in PySCF, 2 runs (15 atoms): 798 to 931 s each on 8 vCPUs (AMD EPYC, Intel Xeon).", "ωB97X-D3(BJ) relaxation of a complex, its vibrations, and single points in four functionals, in PySCF (15 atoms): 1,075 s on 8 vCPUs (AMD EPYC).", "CCSD(T) in a triple-zeta basis, and MP2 in that and a quadruple-zeta one, in PySCF, 3 runs (15 atoms): 3,655 to 4,427 s each on 32 vCPUs (AMD EPYC, Intel Xeon).", "CCSD(T) in a triple-zeta basis, and MP2 in that and a quadruple-zeta one, in PySCF (13 atoms): 3,425 s on 16 vCPUs (AMD EPYC).", "CCSD(T) in a triple-zeta basis, and MP2 in that and a quadruple-zeta one, in PySCF (2 atoms): 4 s on 4 vCPUs (AMD EPYC)."]}